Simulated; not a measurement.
{"material": "Ccce AuSn₄(110) on P6₃mc CdSe(10-10)", "family": "metals on semiconductors and insulators", "design": {"substrate": "CdSe", "film": "AuSn4", "fit": 1}, "method": "One abrupt interface between two stoichiometric slabs in vacuum, at 0 K, with the film strained to the substrate. Indices are on the axes of each space group's standard setting. Each crystal was relaxed beforehand in r²SCAN+rVV10 in VASP. The learned potential PET-MAD ranked its faces and endings, and with D3 chose the arrangement, and but for magnetic metals and some other magnets set the film's thinning and inner displacements and each slab's far face, which DFT holds as they are. r²SCAN+rVV10 in our DFT code (PAW, 480 eV, dipole correction) relaxed up to 6 Å on each side of the interface, and the same atoms of each slab alone, for up to three pairs of endings. The values are those of the pair with the highest work of separation less the cost of its two cuts, which is the potential's less what the bare slabs gain in DFT. Band edges are those of the unstrained bulk crystals in HSE06, plus any spin–orbit shift from r²SCAN in VASP, lined up by the atoms' potentials in each slab's middle, and followed to the interface along any field there.", "check_against_measurements": {"summary": "The barriers were compared with published measurements on 249 pairs, whatever face was measured and with a pair's two barriers related by its measured gap, and were 0.45 eV off for electrons and 0.53 for holes (root mean square), with the largest misses on wide gaps. Their differences between two substrates under one metal beat predicting none, though for electrons only narrowly without the gaps of over 5 eV, but those between two metals on one substrate didn't: they were 0.44 eV off against 0.38, though 70% of those measured at 0.2 eV or more had the right sign. The works were compared with those of 62 pairs, mostly from liquid drops on ceramics or glass and then raised by 28% (the median by which the solid metals' calculated surface energies exceed their liquids' measured surface tensions), and were 0.76 J/m² too high on average, most of all on nitrides, SiC and diamond, and their differences were worse than predicting none (1.04 against 0.54 J/m²). The dipole is unchecked. Where two metals' barriers were calculated to differ by 0.65 eV or more, the measured difference was typically a third of that, so a ranking of metals is the calculation's, and may not hold in real contacts. The 25 electron barriers that were calculated at 0.6 eV or less, with 1.5 eV or more for holes, were 0.5 eV too low on average. About a fifth of the library was added after this comparison: most of its magnets, ordered alloys and semimetals, every crystal of over 24 atoms, and those with Pr, Nd or a noble gas. Eleven electron barriers with those metals, seven of them Cr's, were then 0.77 eV off, or 0.43 without Cr on BN, which was 2.2 eV too low. Three more were stopped unfinished.", "properties": {"electron barrier": {"bar": "missed, with an error in a change of substrate of 0.63 eV, against a bar of 0.40 and 1.31 for predicting no change", "least_change_taken_as_resolved": "0.65 eV"}, "hole barrier": {"bar": "missed, with an error in a change of substrate of 0.80 eV, against a bar of 0.40 and 1.71 for predicting no change", "least_change_taken_as_resolved": "0.8 eV"}}, "failed": {"a barrier's change between two metals on one substrate": "an error of 0.44 eV, against a bar of 0.40 and 0.38 for predicting no change", "work of separation": "an error in a change of 1.04 J/m², against a bar of 0.45 and 0.54 for predicting no change"}}, "known_limit": "Against measurements of liquid metals on crystals with a gap, this method's works of separation did worse than predicting no change. They are those of ideal, clean faces, and can be many times the measured ones, above all on diamond, SiC and nitrides.", "warnings": ["Nothing tests how far the two crystals would react in time, or whether this interface could be grown. Other faces, endings or oxygen contents can give very different values."], "caution": "Some of these results are doubtful; see the notes after them.", "substrate": {"formula": "CdSe", "space_group": "P6_3mc", "lattice_lengths_A": [4.328, 4.328, 7.049], "face": "(10-10)", "cells_in_the_ending": 1, "outer_planes_before_relaxing": "CdSe, CdSe at 1.2 Å", "on_the_relaxed_bare_face": "each element's outermost atom lies at a depth of 0.0 Å for Se and 0.8 Å for Cd", "hse06_gap_eV": 1.46, "r2scan_rvv10_gap_without_spin_orbit_coupling_eV": 1.08, "spin_orbit_coupling_included": true, "bare_ionisation_energy_eV": 6.23, "bare_electron_affinity_eV": 4.77}, "film": {"formula": "AuSn4", "space_group": "Ccce", "lattice_lengths_A": [6.533, 11.803, 6.516], "face": "(110)", "cells_in_the_ending": 1, "outer_planes_before_relaxing": "AuSn, Sn at 0.4 Å, Sn at 1.4 Å, Sn at 1.9 Å", "on_the_relaxed_bare_face": "each element's outermost atom lies at a depth of 0.0 Å for Sn and 0.6 Å for Au", "note": "The lattice lengths are the unstrained crystal's, and the bare levels the strained film's.", "bare_work_function_eV": 4.35}, "fit": "2 cells of AuSn₄(110) on 3 of CdSe(10-10), with [1-10] along [0001], in 91.5 Å² and 122 atoms; the film is strained by +4.5% and −0.4% in the plane and −2.3% along its normal", "values": {"electron_barrier_eV": 0.17, "hole_barrier_eV": 1.29, "work_of_separation_J_per_m2": 0.58, "shortest_distance_across_A": 2.71, "interface_dipole_eV": -0.59}, "standard_errors": {"work_of_separation_J_per_m2": 0.03, "electron_barrier_eV": 0.2, "hole_barrier_eV": 0.2, "interface_dipole_eV": 0.2, "shortest_distance_across_A": 0.02}, "definitions": {"electron_barrier_eV": "The substrate's conduction edge less the Fermi level.", "hole_barrier_eV": "The Fermi level less the substrate's valence edge.", "work_of_separation_J_per_m2": "The energy to part the interface into two relaxed slabs, with the film still strained.", "shortest_distance_across_A": "The shortest distance between an atom of the substrate and one of the film.", "interface_dipole_eV": "How far joining raises the film's levels against the substrate's, from where a common vacuum level puts them.", "standard_errors": "Rough allowances for tied endings, a field in a slab, charge in r²SCAN's bands or a semimetal's gap on the k-mesh. They aren't statistical, and leave out the method's own error."}, "search": ["the learned potential PET-MAD, with D3's dispersion, relaxed 48 placings of 3 pairs of endings, and has a work of separation of 0.61 J/m² for this one", "CdSe ends, before relaxing and in one cell of its face, in CdSe, CdSe at 1.2 Å", "AuSn₄ ends, before relaxing and in one cell of its face, in AuSn, Sn at 0.4 Å, Sn at 1.4 Å, Sn at 1.9 Å"], "other_endings": ["in the same DFT with AuSn₄ ending in Sn, AuSn at 1.1 Å, Sn at 1.4 Å, Sn at 2.3 Å, which ranks 0.01 J/m² behind: electron barrier 0.16 eV, hole barrier 1.30 eV, dipole −0.60 eV and work of separation 0.52 J/m², with a bare work function of 4.33 eV for AuSn₄ and Sn–Se nearest across (its joined cell's furthest atom, of Au, moved 0.94 Å; less sure, for charge in r²SCAN's own bands)", "in the same DFT with AuSn₄ ending in Sn, AuSn at 1.6 Å, Sn at 1.9 Å, Sn at 2.9 Å, which ranks 0.03 J/m² behind: electron barrier 0.19 eV, hole barrier 1.27 eV, dipole −0.70 eV and work of separation 0.55 J/m², with a bare work function of 4.26 eV for AuSn₄ and Sn–Se nearest across (its joined cell's furthest atom, of Sn, moved 0.90 Å; less sure, for charge in r²SCAN's own bands)", "another pair of endings ties with the first, in this ranking or in the potential's alone, so its values could have come first"], "bonding": "shortest distance across 2.71 Å (Sn–Se, the film's atom first); contacts within 1.17 times their covalent radii and 0.7 Å of both atoms' shortest: Sn–Se 2.2 per nm² at 2.71–2.74 Å, Au–Cd 2.2 per nm² at 2.85–2.92 Å, Sn–Cd 2.2 per nm² at 2.88–3.02 Å", "structure": {"cell_A": [[0.0, 7.049, 0.0], [-12.985, 0.0, 0.0], [0.0, 0.0, 50.4]], "symbols": "Cd Se Cd Se Cd Se Cd Se Cd Se Cd Se Cd Se Cd Se Cd Se Cd Se Cd Se Cd Se Cd Se Cd Se Cd Se Cd Se Cd Se Cd Se Cd Se Cd Se Cd Se Cd Se Cd Se Cd Se Cd Se Cd Se Cd Se Cd Se Cd Se Cd Se Cd Se Cd Se Cd Se Cd Se Cd Se Cd Se Sn Sn Sn Au Sn Sn Sn Sn Au Sn Sn Sn Sn Au Sn Sn Sn Sn Au Sn Sn Sn Sn Au Sn Sn Sn Sn Au Sn Sn Sn Sn Au Sn Sn Sn Sn Au Sn Sn Sn Sn Au Sn Sn Sn Sn Au Sn", "substrate_atoms": 72, "positions_from_the_learned_potential_A": [[-6.49, 6.54, 8.43], [-6.49, 4.15, 7.59], [-8.66, 3.52, 8.94], [-8.66, 0.8, 9.06], [-4.33, 7.0, 11.58], [-4.33, 4.35, 11.5], [-6.49, 3.52, 12.77], [-6.49, 0.87, 12.77], [-6.49, 7.05, 15.27], [-6.49, 4.39, 15.27], [-8.66, 3.52, 16.52], [-8.66, 0.87, 16.52], [-4.33, 7.05, 19.02], [-4.33, 4.39, 19.02], [-6.49, 3.52, 20.27], [-6.49, 0.87, 20.27], [-6.49, 7.05, 22.77], [-6.49, 4.39, 22.77], [-8.66, 3.53, 23.99], [-8.66, 0.89, 23.98], [-4.35, 0.04, 26.55], [-4.34, 4.45, 26.52], [-6.54, 3.71, 27.74], [-6.58, 1.04, 27.59], [-2.16, 6.54, 8.43], [-2.16, 4.15, 7.59], [-4.33, 3.52, 8.94], [-4.33, 0.8, 9.06], [-12.98, 7.0, 11.58], [-0.0, 4.35, 11.5], [-2.16, 3.52, 12.77], [-2.16, 0.87, 12.77], [-2.16, 7.05, 15.27], [-2.16, 4.39, 15.27], [-4.33, 3.52, 16.52], [-4.33, 0.87, 16.52], [-0.0, 7.05, 19.02], [-0.0, 4.39, 19.02], [-2.16, 3.52, 20.27], [-2.16, 0.87, 20.27], [-2.16, 7.05, 22.77], [-2.16, 4.39, 22.77], [-4.33, 3.53, 24.0], [-4.33, 0.88, 24.03], [-12.74, 6.94, 26.43], [-12.92, 4.3, 26.6], [-2.21, 3.61, 27.82], [-2.03, 0.93, 27.46], [-10.82, 6.54, 8.43], [-10.82, 4.15, 7.59], [-12.99, 3.52, 8.94], [-12.98, 0.8, 9.06], [-8.66, 7.0, 11.58], [-8.66, 4.35, 11.5], [-10.82, 3.52, 12.77], [-10.82, 0.87, 12.77], [-10.82, 7.05, 15.27], [-10.82, 4.39, 15.27], [-12.99, 3.52, 16.52], [-12.99, 0.87, 16.52], [-8.66, 7.05, 19.02], [-8.66, 4.39, 19.02], [-10.82, 3.52, 20.27], [-10.82, 0.87, 20.27], [-10.82, 7.05, 22.77], [-10.82, 4.39, 22.77], [-12.98, 3.53, 24.04], [-12.98, 0.87, 24.0], [-8.81, 0.03, 26.44], [-8.76, 4.43, 26.47], [-10.77, 3.34, 27.89], [-10.82, 0.68, 28.0], [-5.17, 1.08, 42.81], [-5.03, 4.2, 42.16], [-7.96, 4.3, 41.27], [-3.29, 2.16, 40.98], [-7.61, 0.37, 41.1], [-4.47, 6.67, 40.19], [-5.54, 3.14, 39.37], [-8.57, 2.67, 38.51], [-6.51, 0.61, 38.41], [-8.67, 5.77, 38.35], [-5.47, 5.24, 37.28], [-4.34, 1.51, 36.69], [-7.62, 0.99, 35.76], [-3.29, 6.08, 35.59], [-7.61, 4.12, 35.43], [-4.39, 3.62, 34.52], [-5.42, 6.99, 33.78], [-8.69, 6.38, 32.96], [-6.47, 4.44, 32.8], [-8.54, 2.46, 32.93], [-5.38, 2.01, 31.53], [-4.53, 5.55, 30.92], [-7.5, 4.92, 30.21], [-3.12, 3.19, 30.52], [-7.75, 0.91, 30.05], [-11.66, 1.08, 42.81], [-11.52, 4.2, 42.16], [-1.47, 4.3, 41.27], [-9.78, 2.16, 40.98], [-1.12, 0.37, 41.1], [-10.96, 6.67, 40.19], [-12.03, 3.14, 39.37], [-2.07, 2.67, 38.51], [-0.02, 0.61, 38.41], [-2.18, 5.77, 38.35], [-11.96, 5.24, 37.28], [-10.83, 1.51, 36.69], [-1.12, 0.99, 35.76], [-9.78, 6.08, 35.59], [-1.12, 4.12, 35.43], [-10.86, 3.63, 34.5], [-11.92, 6.97, 33.72], [-2.21, 6.33, 32.97], [-12.96, 4.4, 32.8], [-2.04, 2.4, 33.02], [-12.0, 2.02, 31.41], [-11.0, 5.43, 30.72], [-1.01, 5.02, 30.25], [-9.61, 3.05, 30.44], [-1.57, 0.92, 30.1]], "relaxed_positions_A": [[-6.49, 6.54, 8.43], [-6.49, 4.15, 7.59], [-8.66, 3.52, 8.94], [-8.66, 0.8, 9.06], [-4.33, 7.0, 11.58], [-4.33, 4.35, 11.5], [-6.49, 3.52, 12.77], [-6.49, 0.87, 12.77], [-6.49, 7.05, 15.27], [-6.49, 4.39, 15.27], [-8.66, 3.52, 16.52], [-8.66, 0.87, 16.52], [-4.33, 7.05, 19.02], [-4.33, 4.39, 19.02], [-6.49, 3.52, 20.27], [-6.49, 0.87, 20.27], [-6.49, 7.05, 22.77], [-6.49, 4.39, 22.77], [-8.66, 3.54, 24.01], [-8.66, 0.9, 23.95], [-4.33, 0.03, 26.52], [-4.29, 4.44, 26.53], [-6.51, 3.71, 27.76], [-6.55, 1.04, 27.56], [-2.16, 6.54, 8.43], [-2.16, 4.15, 7.59], [-4.33, 3.52, 8.94], [-4.33, 0.8, 9.06], [-12.98, 7.0, 11.58], [-0.0, 4.35, 11.5], [-2.16, 3.52, 12.77], [-2.16, 0.87, 12.77], [-2.16, 7.05, 15.27], [-2.16, 4.39, 15.27], [-4.33, 3.52, 16.52], [-4.33, 0.87, 16.52], [0.0, 7.05, 19.02], [0.0, 4.39, 19.02], [-2.16, 3.52, 20.27], [-2.16, 0.87, 20.27], [-2.16, 7.05, 22.77], [-2.16, 4.39, 22.77], [-4.33, 3.53, 24.02], [-4.33, 0.88, 24.01], [-12.73, 7.01, 26.42], [-12.9, 4.36, 26.57], [-2.16, 3.59, 27.83], [-2.02, 0.94, 27.45], [-10.82, 6.54, 8.43], [-10.82, 4.15, 7.59], [-12.99, 3.52, 8.94], [-12.98, 0.8, 9.06], [-8.66, 7.0, 11.58], [-8.66, 4.35, 11.5], [-10.82, 3.52, 12.77], [-10.82, 0.87, 12.77], [-10.82, 7.05, 15.27], [-10.82, 4.39, 15.27], [-12.99, 3.52, 16.52], [-12.99, 0.87, 16.52], [-8.66, 7.05, 19.02], [-8.66, 4.39, 19.02], [-10.82, 3.52, 20.27], [-10.82, 0.87, 20.27], [-10.82, 7.05, 22.77], [-10.82, 4.39, 22.77], [-12.98, 3.54, 24.04], [-12.97, 0.88, 23.97], [-8.8, 0.08, 26.43], [-8.72, 4.47, 26.46], [-10.75, 3.4, 27.84], [-10.8, 0.75, 27.98], [-5.18, 1.07, 42.93], [-5.04, 4.19, 42.28], [-7.96, 4.29, 41.39], [-3.29, 2.15, 41.1], [-7.62, 0.35, 41.22], [-4.47, 6.66, 40.31], [-5.54, 3.13, 39.49], [-8.57, 2.66, 38.63], [-6.52, 0.6, 38.53], [-8.68, 5.76, 38.47], [-5.47, 5.23, 37.4], [-4.34, 1.5, 36.81], [-7.62, 0.98, 35.88], [-3.29, 6.07, 35.71], [-7.62, 4.1, 35.55], [-4.43, 3.64, 34.58], [-5.41, 7.04, 33.87], [-8.86, 6.26, 32.97], [-6.52, 4.49, 32.86], [-8.57, 2.38, 32.98], [-5.47, 2.07, 31.59], [-4.54, 5.52, 30.95], [-7.49, 4.88, 30.2], [-3.12, 3.15, 30.55], [-7.77, 0.89, 30.01], [-11.67, 1.07, 42.93], [-11.53, 4.19, 42.28], [-1.47, 4.29, 41.39], [-9.79, 2.15, 41.1], [-1.13, 0.35, 41.22], [-10.97, 6.66, 40.31], [-12.03, 3.13, 39.49], [-2.08, 2.66, 38.63], [-0.03, 0.6, 38.53], [-2.18, 5.76, 38.47], [-11.96, 5.23, 37.4], [-10.83, 1.5, 36.81], [-1.13, 0.98, 35.88], [-9.78, 6.07, 35.71], [-1.12, 4.1, 35.55], [-10.89, 3.65, 34.55], [-11.94, 7.04, 33.86], [-2.31, 6.25, 33.0], [-12.97, 4.45, 32.85], [-2.02, 2.36, 33.09], [-12.03, 2.01, 31.47], [-10.99, 5.39, 30.76], [-0.96, 4.95, 30.24], [-9.61, 3.0, 30.43], [-1.61, 0.84, 30.12]], "largest_force_eV_per_A": 0.033}, "notes_on_the_results": {"warnings": ["The Fermi level has reached r²SCAN's own conduction band, whose carriers hold it back, so the barriers are less sure. The edges are read just behind the relaxed atoms."]}, "run_times": ["structure search with the learned potential PET-MAD and D3 (122 atoms): 179 s on 16 vCPUs (Intel Xeon).", "r²SCAN+rVV10 potentials and edges of a bulk crystal in our DFT code (4 atoms): 6 s on 16 vCPUs (AMD EPYC).", "HSE06 band edges of a bulk crystal in our DFT code (4 atoms): 26 s on 16 vCPUs (Intel Xeon).", "r²SCAN+rVV10 relaxation of a slab in our DFT code, 7 runs (50 to 122 atoms): 57 to 897 s each on 16 vCPUs (AMD EPYC, Intel Xeon).", "r²SCAN+rVV10 single point of a slab in our DFT code, 3 runs (122 atoms): 299 to 349 s each on 60 vCPUs (Intel Xeon).", "r²SCAN+rVV10 single point of a slab in our DFT code, 4 runs (50 to 72 atoms): 157 to 628 s each on 16 vCPUs (Intel Xeon)."]}